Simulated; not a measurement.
{"formula": "GeB3", "space_group": "Imma", "property": "orbital make-up of the electronic states", "method": {"name": "r²SCAN, with Löwdin's projections of the states", "program": "our DFT code", "known_error": "In our tests on 61 crystals, our DFT code and VASP agreed within 0.05 eV on a centre and 1 point on a share nine times in ten, but another choice of orbitals often changes a share by 10 to 60% of itself, and typically moves a centre by 0.1 eV, or by 0.3 for an early metal's d and 0.7 for a metal's p."}, "notes": ["Our DFT code projects the states on free atoms' orbitals, made orthogonal by Löwdin's method, and our own script averages over energy, so counts and shares are approximate.", "A shell's centre is the mean energy of the middle 80% of its filled states, over all its element's atoms, and its marks are the means around their 10% and 90% points. Its count includes its share of the bonds, so a formally empty shell has one too.", "Energies are from the valence-band top, and states are counted down to −17 eV. A shell may have gaps between its marks, so its centre is a mean and needn't be a level. Weight in a distant band can pull a mark far out, and the centre too.", "The shares of the highest filled and the lowest empty state are means over any states that are degenerate with them. Those within 0.3 eV can differ, since a flatter band nearby can outweigh that state.", "The rest of the states lies in shells that aren't named, such as most elements' outer s, or in no orbital, as between the atoms.", "The remaining notes are on the crystal's structure and ground state.", "The gap in r²SCAN is typically 20 to 30% too narrow, by our tests."], "structure": {"cell": {"a": 8.471, "b": 12.801, "c": 6.273}, "sites": [["Ge", "8h", 0, 0.1521, 0.0037], ["Ge", "8i", 0.2262, 0.25, 0.5595], ["B", "8h", 0, 0.0673, 0.7254], ["B", "8h", 0, 0.072, 0.2803], ["B", "16j", 0.1086, 0.1099, 0.5031], ["B", "16j", 0.1749, 0.0015, 0.3449]], "relaxed_in": "r²SCAN", "starting_structure": "a guess, made by putting other elements into another crystal's structure, and relaxing or resizing it with learned potentials"}, "values": {"filled_shells": {"Ge 4s": {"electrons_per_atom": 1.2, "centre_eV": -8.14, "lower_mark_eV": -11.6, "upper_mark_eV": -4.0}, "Ge 4p": {"electrons_per_atom": 2.4, "centre_eV": -2.83, "lower_mark_eV": -8.6, "upper_mark_eV": -0.4}, "B 2p": {"electrons_per_atom": 2.4, "centre_eV": -4.58, "lower_mark_eV": -10.8, "upper_mark_eV": -1.0}}, "shares_within_0.3_eV_of_the_valence_band_top_percent": {"Ge 4p": 54, "B 2p": 40, "Ge 4s": 1, "the rest": 4}, "shares_within_0.3_eV_of_the_conduction_band_bottom_percent": {"Ge 4p": 48, "B 2p": 43, "Ge 4s": 2, "the rest": 7}, "shares_of_the_highest_filled_state_percent": {"Ge 4p": 50, "B 2p": 45, "the rest": 5}, "shares_of_the_lowest_empty_state_percent": {"Ge 4p": 45, "B 2p": 44, "Ge 4s": 3, "the rest": 8}}, "ground_state": {"method": "r²SCAN", "program": "our DFT code", "energy_above_hull_meV_per_atom": 0, "magnetic_order": "none"}, "run_times": {"this_property": ["Our DFT code, r²SCAN single point with density of states (32 atoms, 5×5×5 k-mesh, 11×11×11 k-mesh for the density of states): 57 s on 16 vCPUs (AMD EPYC)."]}}